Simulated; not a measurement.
{"series": "Wet etching by NH₂O⁻, with 3 further water molecules: Si–SiH₃, with H or SiH₃ on the centre", "what_changes": "the number of SiH₃ groups on the centre", "about": "These values are gathered from the members' own records, and the series may have further members that aren't given here. A pair of members is compared in the methods that have both. The methods disagree on it if two put it in opposite orders, each by more than any stated margin, and it's otherwise too close to tell if one is within that margin. Signs are counted likewise. A percentage is null where the mean size is within the margin. Agreement between methods doesn't show that they're right.", "quantities": [{"quantity": "the free-energy barrier at 25 °C, in kJ/mol, as the largest rise from the separate reactants, their complex or an intermediate", "methods_and_checks": ["Each cluster is a free molecule, whose name gives the bond that breaks after a dash, or as atoms 1 and 2 of its SMILES, and one step's rate isn't a film's etch rate. The functionals' values are def2-TZVPD single points by PySCF 2.15.1, in SMD water unless another continuum is named, on B3LYP-D4's structures, which a learned potential proposed, and with B3LYP-D4's vibrations. Any CCSD(T) is Psi4 1.11's DLPNO, with MP2's correction to the basis limit and ωB97M-V's solvation. The separate reactants are the cluster alone, and the etchant with its waters, each at 1 mol/L but for water, which is pure. Every method's barrier is along the path whose top is the lowest found by ωB97M-V, though it may start from a minimum beside that path, and every method's highest free energy is on that same path, which needn't be the lowest by the other methods. These calculations missed their check against measurements. ωB97M-V's barriers are 13 kJ/mol (17%) off on average for molecules in water, and order 49 of 53 clearly different pairs rightly, but its differences are about as far off as the measured ones are large. Against films' etch rates it's 27 kJ/mol (30%) off for Si, Ge and their compounds, and 44 (54%) too low for metals' oxides. It orders only 24 of 35 clear pairs of films rightly, and wrongly makes nitride faster than silica in dilute HF, and Ge slower than Si in H₂O₂."], "members": [{"member": "SiH₃–SiH₃", "note": "Associative. Its record lists a doubt.", "ωB97M-V": 46.7, "PBE0-D3(BJ)": 58.6, "r²SCAN-D4": 58.4, "LC-ωPBE-D3(BJ)": 68.8, "CCSD(T)": 58.2, "ωB97M-V in C-PCM": 43.3}, {"member": "SiH₂(SiH₃)–SiH₃", "note": "Associative.", "ωB97M-V": 70.7, "PBE0-D3(BJ)": 79.6, "r²SCAN-D4": 71.3, "LC-ωPBE-D3(BJ)": 89.4, "CCSD(T)": 82.2, "ωB97M-V in C-PCM": 65.6}, {"member": "SiH(SiH₃)₂–SiH₃", "note": "Associative.", "ωB97M-V": 73.3, "PBE0-D3(BJ)": 88.3, "r²SCAN-D4": 78.1, "LC-ωPBE-D3(BJ)": 93.2, "CCSD(T)": 91.1, "ωB97M-V in C-PCM": 66.2}, {"member": "Si(SiH₃)₃–SiH₃", "note": "Associative.", "ωB97M-V": 96.4, "PBE0-D3(BJ)": 105.4, "r²SCAN-D4": 100.0, "LC-ωPBE-D3(BJ)": 115.4, "ωB97M-V in C-PCM": 92.4}], "agreement": {"margin": 4.0, "all methods": {"on_each_member's_sign": {"agree": 4, "disagree": 0}, "on_each_pair's_order": {"agree": 5, "disagree": 0, "too_close_to_tell": 1}}, "PBE0-D3(BJ) against ωB97M-V": {"on_each_member's_sign": {"agree": 4, "disagree": 0}, "on_each_pair's_order": {"agree": 5, "disagree": 0, "too_close_to_tell": 1}, "mean_difference": 11.2, "mean_absolute_difference_as_percent_of_the_mean_size": 15.6, "mean_absolute_difference_in_changes_between_members_as_percent_of_their_mean_size": 14.0}, "r²SCAN-D4 against ωB97M-V": {"on_each_member's_sign": {"agree": 4, "disagree": 0}, "on_each_pair's_order": {"agree": 5, "disagree": 0, "too_close_to_tell": 1}, "mean_difference": 5.17, "mean_absolute_difference_as_percent_of_the_mean_size": 7.2, "mean_absolute_difference_in_changes_between_members_as_percent_of_their_mean_size": 22.7}, "LC-ωPBE-D3(BJ) against ωB97M-V": {"on_each_member's_sign": {"agree": 4, "disagree": 0}, "on_each_pair's_order": {"agree": 5, "disagree": 0, "too_close_to_tell": 1}, "mean_difference": 19.9, "mean_absolute_difference_as_percent_of_the_mean_size": 27.8, "mean_absolute_difference_in_changes_between_members_as_percent_of_their_mean_size": 7.3}, "ωB97M-V in C-PCM against ωB97M-V": {"on_each_member's_sign": {"agree": 4, "disagree": 0}, "on_each_pair's_order": {"agree": 5, "disagree": 0, "too_close_to_tell": 1}, "mean_difference": -4.9, "mean_absolute_difference_as_percent_of_the_mean_size": 6.8, "mean_absolute_difference_in_changes_between_members_as_percent_of_their_mean_size": 8.0}, "CCSD(T) against ωB97M-V": {"on_each_member's_sign": {"agree": 3, "disagree": 0}, "on_each_pair's_order": {"agree": 2, "disagree": 0, "too_close_to_tell": 1}, "mean_difference": 13.6, "mean_absolute_difference_as_percent_of_the_mean_size": 21.4, "mean_absolute_difference_in_changes_between_members_as_percent_of_their_mean_size": 23.7}}}, {"quantity": "the path's highest free energy above the separate reactants at 25 °C, in kJ/mol", "methods_and_checks": ["Each cluster is a free molecule, whose name gives the bond that breaks after a dash, or as atoms 1 and 2 of its SMILES, and one step's rate isn't a film's etch rate. The functionals' values are def2-TZVPD single points by PySCF 2.15.1, in SMD water unless another continuum is named, on B3LYP-D4's structures, which a learned potential proposed, and with B3LYP-D4's vibrations. Any CCSD(T) is Psi4 1.11's DLPNO, with MP2's correction to the basis limit and ωB97M-V's solvation. The separate reactants are the cluster alone, and the etchant with its waters, each at 1 mol/L but for water, which is pure. Every method's barrier is along the path whose top is the lowest found by ωB97M-V, though it may start from a minimum beside that path, and every method's highest free energy is on that same path, which needn't be the lowest by the other methods. These calculations missed their check against measurements. ωB97M-V's barriers are 13 kJ/mol (17%) off on average for molecules in water, and order 49 of 53 clearly different pairs rightly, but its differences are about as far off as the measured ones are large. Against films' etch rates it's 27 kJ/mol (30%) off for Si, Ge and their compounds, and 44 (54%) too low for metals' oxides. It orders only 24 of 35 clear pairs of films rightly, and wrongly makes nitride faster than silica in dilute HF, and Ge slower than Si in H₂O₂."], "members": [{"member": "SiH₃–SiH₃", "ωB97M-V": 46.7, "PBE0-D3(BJ)": 58.6, "r²SCAN-D4": 58.4, "LC-ωPBE-D3(BJ)": 68.8, "CCSD(T)": 58.2, "ωB97M-V in C-PCM": 43.3}, {"member": "SiH₂(SiH₃)–SiH₃", "ωB97M-V": 70.7, "PBE0-D3(BJ)": 79.6, "r²SCAN-D4": 71.3, "LC-ωPBE-D3(BJ)": 89.4, "CCSD(T)": 82.2, "ωB97M-V in C-PCM": 65.6}, {"member": "SiH(SiH₃)₂–SiH₃", "ωB97M-V": 73.3, "PBE0-D3(BJ)": 88.3, "r²SCAN-D4": 78.1, "LC-ωPBE-D3(BJ)": 93.2, "CCSD(T)": 91.1, "ωB97M-V in C-PCM": 66.2}, {"member": "Si(SiH₃)₃–SiH₃", "ωB97M-V": 96.4, "PBE0-D3(BJ)": 105.4, "r²SCAN-D4": 100.0, "LC-ωPBE-D3(BJ)": 115.4, "ωB97M-V in C-PCM": 92.4}], "agreement": {"margin": 4.0, "all methods": {"on_each_member's_sign": {"agree": 4, "disagree": 0}, "on_each_pair's_order": {"agree": 5, "disagree": 0, "too_close_to_tell": 1}}, "PBE0-D3(BJ) against ωB97M-V": {"on_each_member's_sign": {"agree": 4, "disagree": 0}, "on_each_pair's_order": {"agree": 5, "disagree": 0, "too_close_to_tell": 1}, "mean_difference": 11.2, "mean_absolute_difference_as_percent_of_the_mean_size": 15.6, "mean_absolute_difference_in_changes_between_members_as_percent_of_their_mean_size": 14.0}, "r²SCAN-D4 against ωB97M-V": {"on_each_member's_sign": {"agree": 4, "disagree": 0}, "on_each_pair's_order": {"agree": 5, "disagree": 0, "too_close_to_tell": 1}, "mean_difference": 5.17, "mean_absolute_difference_as_percent_of_the_mean_size": 7.2, "mean_absolute_difference_in_changes_between_members_as_percent_of_their_mean_size": 22.7}, "LC-ωPBE-D3(BJ) against ωB97M-V": {"on_each_member's_sign": {"agree": 4, "disagree": 0}, "on_each_pair's_order": {"agree": 5, "disagree": 0, "too_close_to_tell": 1}, "mean_difference": 19.9, "mean_absolute_difference_as_percent_of_the_mean_size": 27.8, "mean_absolute_difference_in_changes_between_members_as_percent_of_their_mean_size": 7.3}, "ωB97M-V in C-PCM against ωB97M-V": {"on_each_member's_sign": {"agree": 4, "disagree": 0}, "on_each_pair's_order": {"agree": 5, "disagree": 0, "too_close_to_tell": 1}, "mean_difference": -4.9, "mean_absolute_difference_as_percent_of_the_mean_size": 6.8, "mean_absolute_difference_in_changes_between_members_as_percent_of_their_mean_size": 8.0}, "CCSD(T) against ωB97M-V": {"on_each_member's_sign": {"agree": 3, "disagree": 0}, "on_each_pair's_order": {"agree": 2, "disagree": 0, "too_close_to_tell": 1}, "mean_difference": 13.6, "mean_absolute_difference_as_percent_of_the_mean_size": 21.4, "mean_absolute_difference_in_changes_between_members_as_percent_of_their_mean_size": 23.7}}}]}